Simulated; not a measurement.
{"title": "Electromigration barriers: the divacancy in Al3Y", "crystal": {"formula": "Al3Y", "structure": "D019", "space group": "P6_3/mmc (194)", "r²SCAN conventional cell's edges in Å, and its angles": [6.299, 6.299, 4.569, 90.0, 90.0, 120.0]}, "method": "Plane-wave PAW DFT in our DFT code, in a periodic cell of 96 sites, at the perfect crystal's lattice at 0 K, with no spin–orbit coupling or zero-point energy. The learned potential PET-MAD proposed the starting structures, and gives none of the values. Structures and vibrations are r²SCAN's, without spin, with 0.25 eV of Gaussian smearing and k-points about 0.25 Å⁻¹ apart. Energies are single points on an interpolated mesh that is three times as fine, extrapolated from 0.15 eV of smearing to none, each with a search for lower electronic and magnetic states at 0.29 Å⁻¹. PBEsol and RPBE take those structures, scaled to their own volumes of the crystal. The smooth cutoff's middle is 360 eV in r²SCAN and 360 eV in the others. Each energy is corrected to zero pressure, by r²SCAN's stress and bulk modulus. The vibrations of form 5, form 2, form 4 and form 3 were run separately, in 14 minutes on an H100, and aren't among its listed runs.", "lab_check": "This method missed its lab check. The main method differed from the measured values of 12 energies of vacancies' formation and migration by 12% on average; 5 elements' activation energies of self-diffusion by 3% on average; 5 elements' diffusion coefficients at high temperatures by a factor of 6.9 on average (all too low); 7 tracers' activation energies in compounds by 27% on average (5 too high); and 4 tracers' diffusion coefficients in compounds by a factor of 110 on average (all too low). Those are in Al, Co, Cu, Mo, MoSi2, Ni2Si, Ni3Al, NiAl, TiAl and W, and we found no firm value for Ru, Rh or Ir. Only the compounds' tracers were outside our limits. Compounds were taken as exactly stoichiometric, though a slight excess of one element can move their energies by more than these misses.", "our_tests": "In r²SCAN, in five or six crystals of high symmetry, cells of over twice the size moved 24 single defects' formation energies by 2% on average (0.13 eV at most), and 10 vacancies' barriers by 2% (0.08 eV). One of those cells' 9 searches for an interstitial missed its lowest form, by 0.2 eV. Denser k-points moved such energies by under 1% on average, and prefactors by up to threefold. A second search, on another potential, repeated 20 of 20 defects' barriers, and VASP's single points differed on 13 by under 1% on average (0.04 eV at most). A search can still miss a lower form or route. ", "about": "As this defect travels it carries 1 Al atom the other way and 1 Y atom the other way. A migration barrier is the highest saddle of the lowest route found on which the defect advances without end, over the lowest form that has the same atoms, which needn't lie on that route. How much it carries depends on its number too, so the activation energy adds its formation energy, with atoms taken from or given to the bulk. That is an effective energy at 300 °C, with the chemical potentials that the bulk's single defects set at the exact composition. Rates are from classical harmonic transition-state theory, with the forms in equilibrium with each other, and are poor for barriers under about 0.15 eV. All methods use r²SCAN's vibrations of all the free atoms, in which any mode under 1.0 THz counts as that, but for a saddle's unstable one. Diffusion is that of a walk on the listed hops. A hop with no prefactor of its own takes that of r²SCAN's limiting one, and a form with no vibrations of its own takes the entropy of r²SCAN's lowest. The walk's count of parallel paths can be threefold off. The temperatures stand for a working chip, an accelerated test and the hottest step in making its wiring, at zero pressure. The current's force isn't calculated here. Lengths are in Å, volumes in Å³, charges in e and moments in μB. Directions have three indices. Bader charges are rough, and are left out where the program found their basins unstable.", "search": {"about": "The potential tried hops of near atoms of either element into an empty site, and of two in a chain where one alone fell back. The defect had to stay within about 5 Å across, with at most three further misplaced atoms or empty sites. It sought no saddle over 7 eV. r²SCAN screened the likely hops by single points, and refined the lowest routes by climbing-image elastic bands.", "on the potential": {"forms": 103, "elastic bands": 724}, "in r²SCAN": {"single points": 19, "relaxations": 10, "elastic bands": 9}}, "effective formation energy of its lowest form, eV": {"r²SCAN": 3.28, "PBEsol": 3.41, "RPBE": 2.97, "spread": "0.44 eV, or 14% of their mean size"}, "binding energy of form 1 against its parts far apart (Al vacancy and Y vacancy), in eV, positive if bound": {"r²SCAN": 0.09, "PBEsol": 0.09, "RPBE": 0.08}, "supercell": [[6.2992, -10.9106, 0.0], [-6.2992, -10.9106, 0.0], [0.0, 0.0, -13.7064]], "perfect crystal, in r²SCAN": {"Al": {"mean Bader charge": -0.48, "mean Bader volume": 20.7}, "Y": {"mean Bader charge": 1.43, "mean Bader volume": 16.5}}, "forms, with energies over each method's lowest": [{"form": 1, "energy, eV": {"r²SCAN": 0.0, "PBEsol": 0.0, "RPBE": 0.0}, "in r²SCAN": {"parts": [{"part": "Al vacancy", "neighbours": {"Al": "1 at 2.61, 2 at 2.72, 1 at 2.75, 1 at 2.85, 1 at 2.99", "Y": "1 at 3.02, 1 at 3.05, 1 at 3.18, 1 at 3.20"}, "neighbours in the perfect cell": {"Al": "2 at 2.74, 4 at 2.78", "Y": "2 at 3.07, 2 at 3.16"}, "neighbours' mean Bader charges": {"Al": -0.46, "Y": 1.45}}, {"part": "Y vacancy", "neighbours": {"Al": "1 at 2.81, 1 at 2.86, 4 at 2.88, 6 at 3.02"}, "neighbours in the perfect cell": {"Al": "6 at 3.07, 6 at 3.16"}, "neighbours' mean Bader charges": {"Al": -0.31}}], "the parts' distances from each other": [5.17], "structure": {"elements, in order": "Al71Y23", "positions": [[1.7865, -6.2543, -5.7197], [-1.7968, -6.1804, -5.7311], [3.1429, -7.0482, -7.9901], [1.4882, -10.2034, -7.9751], [4.7981, -10.202, -7.9959], [-0.0153, -9.3057, -1.1587], [1.7497, -6.2702, -1.1551], [-1.7536, -6.2831, -1.1553], [3.1457, -7.0369, -3.421], [1.3317, -10.1363, -3.4892], [4.9365, -10.1365, -3.443], [0.0611, -9.3772, -10.2413], [1.7686, -6.2571, -10.2593], [-1.7756, -6.1829, -10.2458], [3.1444, -7.041, -12.5758], [1.3582, -10.1269, -12.5549], [4.9332, -10.1359, -12.5533], [3.1498, -14.5355, -5.782], [4.7398, -11.8214, -5.7764], [1.6448, -11.8232, -5.8038], [-0.1231, -1.6648, -7.9975], [-1.7775, -4.5114, -7.9924], [1.7755, -4.6643, -7.993], [3.1515, -14.8466, -1.1446], [4.9809, -11.6781, -1.1391], [1.3152, -11.6543, -1.1683], [-0.004, -1.5752, -3.4395], [-1.7941, -4.6604, -3.4441], [1.7856, -4.6725, -3.4187], [3.1487, -14.5654, -10.2132], [4.7387, -11.8198, -10.2154], [1.5541, -11.7975, -10.1943], [-0.006, -1.5751, -12.5523], [-1.7908, -4.6708, -12.553], [1.7853, -4.6799, -12.5745], [-3.1535, -14.7772, -5.7186], [-1.2588, -11.6198, -5.7231], [-4.9814, -11.7314, -5.7316], [0.1295, -12.5706, -7.9946], [-1.7733, -15.5697, -8.0013], [1.7673, -15.4064, -8.002], [-3.1492, -14.7692, -1.1455], [-1.3907, -11.6846, -1.161], [-4.8943, -11.7039, -1.141], [0.0084, -12.481, -3.4333], [-1.7817, -15.5769, -3.4078], [1.7852, -15.5651, -3.4312], [-3.1516, -14.7861, -10.268], [-1.2952, -11.7156, -10.2331], [-4.9829, -11.739, -10.2611], [0.0096, -12.4507, -12.5513], [-1.794, -15.5899, -12.5752], [1.8009, -15.5812, -12.5529], [-0.0566, -20.2868, -5.7332], [1.7797, -17.0651, -5.7339], [-1.7777, -17.1534, -5.7175], [-3.1466, -6.9441, -7.9918], [-5.007, -10.173, -7.9969], [-1.2726, -10.1488, -7.9748], [0.0199, -20.2248, -1.1423], [1.7785, -17.1868, -1.1449], [-1.7724, -17.1719, -1.1439], [-3.1432, -7.0434, -3.4529], [-4.9267, -10.1237, -3.4483], [-1.365, -10.1071, -3.4547], [-0.0532, -20.2916, -10.2605], [1.7955, -17.0865, -10.2564], [-1.7896, -17.1604, -10.2719], [-3.1438, -7.0428, -12.5448], [-4.9236, -10.125, -12.544], [-1.3581, -10.1179, -12.5437], [-0.0121, -7.2886, -7.9712], [3.1683, -9.0701, -5.6765], [-0.0066, -7.2844, -3.4883], [3.1473, -9.116, -1.1519], [-0.0048, -7.2856, -12.5258], [3.1513, -9.064, -10.313], [0.0311, -3.6531, -5.6728], [3.1545, -12.7269, -3.3161], [-0.0114, -3.6338, -1.1394], [3.1427, -12.7293, -12.6718], [0.0302, -3.6578, -10.3233], [-3.1376, -12.7141, -7.9853], [-0.0384, -14.5278, -5.6684], [-3.1415, -12.7205, -3.4691], [0.0121, -14.5331, -1.1242], [-3.1379, -12.7265, -12.531], [-0.0322, -14.5601, -10.3352], [0.0082, -18.1967, -7.9979], [-3.1898, -9.0931, -5.7742], [0.0046, -18.193, -3.4599], [-3.1465, -9.097, -1.1433], [0.005, -18.1906, -12.5305], [-3.1437, -9.0961, -10.2191]]}}}, {"form": 2, "energy, eV": {"r²SCAN": 0.03, "PBEsol": 0.01, "RPBE": 0.02}, "in r²SCAN": {"parts": ["Al vacancy", "Y vacancy"], "the parts' distances from each other": [5.22], "its vibrations' entropy over form 1's, with thermal expansion, in k": 0.1, "its share of these defects at 300 °C": 0.11}}, {"form": 3, "energy, eV": {"r²SCAN": 0.07, "PBEsol": 0.06, "RPBE": 0.08}, "in r²SCAN": {"parts": ["Al vacancy", "Y vacancy"], "the parts' distances from each other": [3.16], "its vibrations' entropy over form 1's, with thermal expansion, in k": 0.0, "its share of these defects at 300 °C": 0.07}}, {"form": 4, "energy, eV": {"r²SCAN": 0.08, "PBEsol": 0.08, "RPBE": 0.07}, "in r²SCAN": {"parts": ["Al vacancy", "Y vacancy"], "the parts' distances from each other": [5.55], "its vibrations' entropy over form 1's, with thermal expansion, in k": 0.1, "its share of these defects at 300 °C": 0.14}}, {"form": 5, "energy, eV": {"r²SCAN": 0.08, "PBEsol": 0.08, "RPBE": 0.08}, "in r²SCAN": {"parts": ["Al vacancy", "Y vacancy"], "the parts' distances from each other": [5.69], "its vibrations' entropy over form 1's, with thermal expansion, in k": -0.2, "its share of these defects at 300 °C": 0.02}}, {"form": 6, "energy, eV": {"r²SCAN": 0.12, "PBEsol": 0.13, "RPBE": 0.11}, "in r²SCAN": {"parts": ["Al vacancy", "Y vacancy"], "the parts' distances from each other": [3.07]}}, {"form": 7, "energy, eV": {"r²SCAN": 1.46, "PBEsol": 1.29, "RPBE": 1.25}, "in r²SCAN": {"parts": ["Al vacancy", "Al vacancy", "Al on Y's site"], "the parts' distances from each other, from an antisite's lattice site": [4.57, 3.07, 3.07]}}, {"form": 8, "energy, eV": {"r²SCAN": 1.64, "PBEsol": 1.52, "RPBE": 1.44}, "in r²SCAN": {"parts": ["Y vacancy", "Y vacancy", "Y on Al's site"], "the parts' distances from each other, from an antisite's lattice site": [4.57, 3.07, 3.07], "other atoms far off any site, with that distance": [["Y", 0.74]]}}], "hops, with energies likewise": [{"hop": 1, "from form": 6, "to form": 1, "moves": ["Al goes 2.88 Å along about ⟨110⟩, from Al's site to Al's site"], "saddle, eV": {"r²SCAN": 0.63, "PBEsol": 0.65, "RPBE": 0.59}}, {"hop": 2, "from form": 6, "to form": 3, "moves": ["Al goes 2.7 Å, from Al's site to Al's site"], "saddle, eV": {"r²SCAN": 0.75, "PBEsol": 0.63, "RPBE": 0.63}}, {"hop": 3, "from form": 6, "to form": 3, "moves": ["Al goes 5.19 Å, from Al's site to Al's site"], "saddle, eV": {"r²SCAN": 1.28, "PBEsol": 1.15, "RPBE": 1.12}}, {"hop": 4, "from form": 6, "to form": 7, "moves": ["Al goes 2.7 Å, from Al's site to Y's site"], "saddle, eV": {"r²SCAN": 1.5, "PBEsol": 1.32, "RPBE": 1.28}}, {"hop": 5, "from form": 6, "to form": 8, "moves": ["Y goes 2.69 Å, from Y's site to Al's site"], "saddle, eV": {"r²SCAN": 1.76, "PBEsol": 1.63, "RPBE": 1.55}, "r²SCAN Vineyard prefactor from form 1, THz": 9.1}, {"hop": 6, "from form": 3, "to form": 6, "moves": ["Y goes 4.39 Å, from Y's site to Y's site"], "saddle, eV": {"r²SCAN": 2.45, "PBEsol": 2.31, "RPBE": 2.19}, "r²SCAN Vineyard prefactor from form 1, THz": 24.0}], "directions": {"in the basal plane": {"the hops in one period of r²SCAN's route, each in some orientation and sense": [6, 6, 2, 3], "limiting hop": {"r²SCAN": 6, "PBEsol": 6, "RPBE": 6}, "migration barrier, eV": {"r²SCAN": 2.45, "PBEsol": 2.31, "RPBE": 2.19, "spread": "0.27 eV, or 12% of their mean size"}, "form 1 isn't on this route, whose barrier from its own lowest form is, in eV": {"r²SCAN": 2.38, "PBEsol": 2.24, "RPBE": 2.1}, "activation energy, with its formation, eV": {"r²SCAN": 5.74, "PBEsol": 5.72, "RPBE": 5.16, "spread": "0.58 eV, or 10% of their mean size"}, "r²SCAN migration volume": 8.3, "rates": {"r²SCAN unstable mode, i THz": 2.6, "r²SCAN Vineyard prefactor from form 1, in the fixed cell, THz": 24.0, "prefactor with thermal expansion, as used, THz": 170.0, "log10 of the passages over one such saddle each way, per second, over the number of defects in the lowest form": {"100 °C": {"r²SCAN": -18.9, "PBEsol": -17.0, "RPBE": -15.3, "spread": 3.6}, "300 °C": {"r²SCAN": -7.3, "PBEsol": -6.1, "RPBE": -5.0, "spread": 2.3}, "400 °C": {"r²SCAN": -4.1, "PBEsol": -3.1, "RPBE": -2.1, "spread": 2.0}}}, "log10 of the defect's own diffusion coefficient at 300 °C, in cm²/s": {"r²SCAN": -22.7, "PBEsol": -21.5, "RPBE": -20.4}, "limiting saddle, in r²SCAN": {"moving atoms": [{"element": "Y", "off the straight line": 0.88, "neighbours": {"Al": "1 at 2.78, 1 at 2.85, 1 at 2.91, 1 at 2.99, 1 at 3.11, 1 at 3.38", "Y": "1 at 3.47"}}], "structure": {"elements, in order": "Al71Y23", "positions": [[1.6164, -6.0512, -5.721], [-1.5227, -6.3587, -5.785], [3.0109, -7.0474, -7.9791], [1.4189, -10.3738, -8.2856], [4.7566, -10.0089, -7.9383], [0.0053, -9.3991, -1.1296], [1.8256, -6.19, -1.1598], [-1.8027, -6.2446, -1.1439], [3.0927, -7.1289, -3.5033], [1.4442, -10.2014, -3.3385], [4.7655, -9.9884, -3.4865], [0.0031, -9.168, -10.2554], [1.5806, -6.2959, -10.2082], [-1.5653, -6.361, -10.2157], [3.1231, -6.9659, -12.5546], [1.339, -10.161, -12.5636], [4.9724, -10.0976, -12.5694], [3.2092, -14.8038, -5.7316], [4.8, -11.601, -5.7216], [1.4802, -11.8796, -5.7318], [-0.047, -1.5062, -7.9911], [-1.6248, -4.7257, -7.9877], [1.6478, -4.6086, -8.0098], [3.1455, -14.8144, -1.1374], [4.9373, -11.6406, -1.1516], [1.3807, -11.753, -1.1328], [-0.044, -1.4802, -3.426], [-1.7661, -4.6828, -3.4537], [1.7716, -4.605, -3.4145], [3.2162, -14.8573, -10.2937], [4.9263, -11.6531, -10.2835], [1.395, -11.8102, -10.3803], [0.0222, -1.5344, -12.5823], [-1.7572, -4.7097, -12.5595], [1.7598, -4.6315, -12.5587], [-3.1711, -14.7369, -5.7241], [-1.21, -11.5772, -5.7499], [-5.0111, -11.6092, -5.72], [0.0002, -12.5903, -8.0154], [-1.8739, -15.5871, -7.9865], [1.8775, -15.6262, -8.0073], [-3.1396, -14.7233, -1.1574], [-1.3645, -11.7345, -1.1751], [-4.9133, -11.6591, -1.1585], [0.0321, -12.5452, -3.4387], [-1.8102, -15.5841, -3.4557], [1.8026, -15.5918, -3.4396], [-3.2158, -14.7648, -10.26], [-1.3194, -11.6692, -10.229], [-4.9402, -11.6579, -10.2664], [-0.0279, -12.5312, -12.5657], [-1.8036, -15.5424, -12.5578], [1.8095, -15.6154, -12.5621], [-0.1322, -20.132, -5.7291], [1.8814, -17.1853, -5.7367], [-1.8691, -17.2456, -5.7359], [-2.9734, -7.1075, -7.9809], [-5.0031, -10.0562, -7.9773], [-1.2214, -9.9889, -7.9439], [-0.0033, -20.1792, -1.1538], [1.7849, -17.1866, -1.1434], [-1.782, -17.1323, -1.1523], [-3.1052, -7.0407, -3.4615], [-5.0046, -10.0485, -3.4459], [-1.2479, -10.1028, -3.4846], [-0.0208, -20.2076, -10.2612], [1.8898, -17.2088, -10.2683], [-1.8781, -17.1437, -10.2587], [-3.1172, -7.0833, -12.5556], [-4.9043, -10.0768, -12.5736], [-1.371, -10.1413, -12.5562], [1.5479, -8.8935, -5.9414], [0.0125, -7.2506, -3.2978], [3.1278, -9.0604, -1.053], [0.031, -7.3013, -12.6556], [3.1433, -9.0747, -10.3638], [3.1865, -12.8136, -8.0634], [-0.0191, -3.4901, -5.6683], [3.1824, -12.7794, -3.3876], [-0.0201, -3.6032, -1.1501], [3.194, -12.7522, -12.5846], [-0.0172, -3.5552, -10.319], [-3.1468, -12.651, -7.9633], [0.003, -14.6024, -5.7472], [-3.145, -12.6505, -3.4944], [0.0125, -14.5837, -1.1382], [-3.1568, -12.7006, -12.5405], [0.0037, -14.634, -10.2715], [0.017, -18.1107, -8.026], [-3.1607, -9.1339, -5.6977], [0.011, -18.1212, -3.4468], [-3.1107, -9.105, -1.1934], [-0.0206, -18.1472, -12.5277], [-3.1415, -9.1343, -10.2552]]}}}, "along c": {"the hops in one period of r²SCAN's route, each in some orientation and sense": [5, 5, 2, 2], "limiting hop": {"r²SCAN": 5, "PBEsol": 5, "RPBE": 5}, "migration barrier, eV": {"r²SCAN": 1.76, "PBEsol": 1.63, "RPBE": 1.55, "spread": "0.21 eV, or 12% of their mean size"}, "form 1 isn't on this route, whose barrier from its own lowest form is, in eV": {"r²SCAN": 1.69, "PBEsol": 1.57, "RPBE": 1.47}, "activation energy, with its formation, eV": {"r²SCAN": 5.04, "PBEsol": 5.05, "RPBE": 4.53, "spread": "0.52 eV, or 11% of their mean size"}, "r²SCAN migration volume": 5.7, "rates": {"r²SCAN unstable mode, i THz": 1.8, "r²SCAN Vineyard prefactor from form 1, in the fixed cell, THz": 9.1, "prefactor with thermal expansion, as used, THz": 35.0, "log10 of the passages over one such saddle each way, per second, over the number of defects in the lowest form": {"100 °C": {"r²SCAN": -10.2, "PBEsol": -8.5, "RPBE": -7.4, "spread": 2.8}, "300 °C": {"r²SCAN": -1.9, "PBEsol": -0.8, "RPBE": -0.1, "spread": 1.8}, "400 °C": {"r²SCAN": 0.4, "PBEsol": 1.3, "RPBE": 1.9, "spread": 1.5}}}, "log10 of the defect's own diffusion coefficient at 300 °C, in cm²/s": {"r²SCAN": -17.7, "PBEsol": -16.7, "RPBE": -15.9}, "limiting saddle, in r²SCAN": {"moving atoms": [{"element": "Y", "off the straight line": 0.14, "neighbours": {"Al": "2 at 2.88, 2 at 2.92, 2 at 3.54", "Y": "2 at 3.50"}, "Bader charge": 1.41, "Bader volume": 19.2}], "structure": {"elements, in order": "Al71Y23", "positions": [[1.8149, -6.187, -5.8123], [-1.815, -6.187, -5.8123], [3.0702, -7.0966, -8.0146], [1.35, -9.876, -7.9044], [4.9368, -10.1323, -8.0067], [0.0, -9.1924, -1.2892], [1.6197, -6.3385, -1.2393], [-1.6198, -6.3385, -1.2393], [3.0414, -7.0743, -3.4727], [1.4764, -10.2404, -3.3551], [4.9345, -10.1516, -3.4045], [0.0, -9.1217, -10.1599], [1.614, -6.3403, -10.2009], [-1.614, -6.3403, -10.2009], [3.1168, -7.0295, -12.5656], [1.3396, -10.0968, -12.5579], [4.9384, -10.1348, -12.5623], [3.1646, -14.7691, -5.7269], [4.9202, -11.7272, -5.7153], [1.3574, -11.5197, -5.6963], [0.0, -1.5882, -8.006], [-1.7081, -4.6804, -8.0347], [1.708, -4.6804, -8.0347], [3.1927, -14.8237, -1.1481], [4.9202, -11.7245, -1.1266], [1.3681, -11.7051, -1.1271], [0.0, -1.5969, -3.4187], [-1.6927, -4.7121, -3.441], [1.6926, -4.7121, -3.441], [3.1841, -14.8033, -10.2699], [4.9203, -11.7104, -10.2795], [1.3569, -11.5912, -10.2343], [0.0, -1.5765, -12.5645], [-1.7727, -4.7036, -12.5638], [1.7726, -4.7035, -12.5638], [-3.1647, -14.7691, -5.7269], [-1.3575, -11.5197, -5.6963], [-4.9203, -11.7272, -5.7153], [0.0, -12.3413, -7.9784], [-1.804, -15.5792, -8.0087], [1.804, -15.5793, -8.0087], [-3.1928, -14.8237, -1.1481], [-1.3681, -11.7051, -1.1271], [-4.9203, -11.7245, -1.1266], [0.0, -12.5392, -3.4222], [-1.8147, -15.5946, -3.4425], [1.8147, -15.5946, -3.4425], [-3.1842, -14.8033, -10.2699], [-1.357, -11.5912, -10.2343], [-4.9203, -11.7104, -10.2795], [0.0, -12.4528, -12.5386], [-1.8005, -15.5928, -12.56], [1.8004, -15.5928, -12.56], [0.0, -20.2636, -5.7133], [1.7638, -17.1429, -5.728], [-1.7639, -17.1429, -5.728], [-3.0702, -7.0966, -8.0146], [-4.9368, -10.1323, -8.0066], [-1.3501, -9.876, -7.9044], [0.0, -20.2472, -1.1363], [1.8398, -17.1873, -1.1656], [-1.8399, -17.1873, -1.1656], [-3.0415, -7.0743, -3.4727], [-4.9346, -10.1516, -3.4045], [-1.4765, -10.2404, -3.3551], [0.0, -20.2387, -10.2886], [1.8197, -17.1722, -10.2734], [-1.8198, -17.1722, -10.2734], [-3.1169, -7.0296, -12.5656], [-4.9385, -10.1349, -12.5623], [-1.3397, -10.0968, -12.5579], [3.2896, -9.1058, -5.6944], [0.0, -8.2618, -4.8394], [3.1621, -9.1019, -1.1145], [0.0, -7.2894, -12.5838], [3.1776, -9.0966, -10.3115], [3.1183, -12.704, -7.9921], [0.0, -3.5974, -5.7269], [3.1677, -12.7772, -3.4233], [0.0, -3.6277, -1.109], [3.138, -12.7374, -12.5475], [0.0, -3.6162, -10.3244], [-3.1184, -12.704, -7.9921], [0.0, -14.4839, -5.7433], [-3.1677, -12.7772, -3.4233], [0.0, -14.585, -1.1201], [-3.138, -12.7374, -12.5475], [0.0, -14.5036, -10.2694], [0.0, -18.1845, -8.0111], [-3.2896, -9.1058, -5.6943], [0.0, -18.1932, -3.4317], [-3.1622, -9.1019, -1.1145], [0.0, -18.1836, -12.5745], [-3.1777, -9.0966, -10.3115]]}}}}, "for reference, copper's vacancy, calculated alike": {"migration barrier, eV": {"r²SCAN": 0.81, "PBEsol": 0.82, "RPBE": 0.69}, "activation energy, with its formation, eV": {"r²SCAN": 1.96, "PBEsol": 2.07, "RPBE": 1.68}}, "doubts": ["Some of these results are doubtful; see the notes after them."], "notes_on_the_results": {"doubts": ["The potential's search left paths untried or unsettled that might be lower."]}, "run_times": ["r²SCAN relaxation of the crystal, and its stresses in each functional, in our DFT code (8 atoms): 59 s on 16 vCPUs (AMD EPYC).", "r²SCAN relaxation in our DFT code (96 atoms): 11 s on 16 vCPUs (AMD EPYC).", "r²SCAN single point, with a search for lower electronic states, in our DFT code (96 atoms): 226 s on 16 vCPUs (AMD EPYC).", "PBEsol single point, with a search for lower electronic states, in our DFT code, 15 runs (94 to 96 atoms): 11 to 24 s each on one H200.", "RPBE single point, with a search for lower electronic states, in our DFT code, 15 runs (94 to 96 atoms): 11 to 17 s each on one H200.", "r²SCAN vibrations in our DFT code, 5 runs (94 to 96 atoms): 9 to 282 s each on one H200.", "search for forms and paths on a learned potential (94 atoms): 3,933 s on 16 vCPUs (AMD EPYC).", "r²SCAN single points on proposed structures in our DFT code, 4 runs (94 atoms): 6 to 14 s each on one H200.", "r²SCAN relaxation in our DFT code, 10 runs (94 atoms): 7 to 10 s each on one H200.", "r²SCAN climbing-image elastic band in our DFT code, 9 runs (94 atoms): 14 to 22 s each on one H200.", "r²SCAN single point, with a search for lower electronic states, in our DFT code, 14 runs (94 atoms): 14 to 23 s each on one H200."]}